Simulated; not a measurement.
{"material": "amorphous Si₅₈Y₄₂ oxynitride with 27% N", "family": "silicate, aluminate and oxynitride glasses", "design": {"Al": 0, "Mg": 0, "Sr": 0, "La": 0, "Y": 42, "Sc": 0, "Ta": 0, "Ti": 0, "nitrogen": 27}, "nominal_atomic_percent": {"Si": 22.51, "Y": 16.3, "O": 44.67, "N": 16.52}, "method": "One small cell of this glass, which a learned potential quenched from the melt. r²SCAN in the DFT code relaxed the atoms without spin, in a cell whose volume the potential had set, and HSE06 was run on the result. A gap lies between a cell's highest filled and lowest empty levels at Γ, so tail and defect states count. The formation energy is from the elements' crystals and O₂ and N₂ molecules, with no correction. The quench is many orders of magnitude faster than any real melt's, and the glass has no hydrogen or pores, so a deposited film may be denser or lighter. This composition may crystallise, unmix or lose nitrogen when it is really melted.", "check_against_measurements": "None of these values has been checked against measurements.", "atoms_in_the_cell": {"N": 13, "O": 36, "Si": 18, "Y": 13}, "shows_crystalline_order": false, "formation_energy_ev_per_atom": -2.757, "r2scan_gap_ev": 3.712, "hse06_gap_ev": 4.644, "relaxation": {"converged": true, "steps": 8, "energy_change_ev": -0.117, "largest_force_left_ev_per_angstrom": 0.053}, "structure_from_the_learned_potential": {"cubic_cell_side_angstrom": 10.147, "positions_angstrom": {"N": [[7.775, 6.974, 8.575], [8.574, 8.643, 2.531], [3.883, 1.256, 5.793], [2.909, 5.237, 8.22], [7.467, 6.411, 1.136], [0.763, 3.217, 10.061], [2.572, 1.472, 8.598], [0.216, 5.883, 8.66], [2.456, 8.809, 2.869], [7.544, 1.166, 3.15], [5.931, 7.885, 6.472], [9.953, 0.605, 3.859], [1.009, 8.073, 4.99]], "O": [[1.062, 5.455, 5.994], [3.822, 9.861, 0.747], [1.645, 0.083, 6.385], [10.055, 6.255, 1.275], [1.856, 1.414, 1.619], [10.131, 3.405, 2.341], [8.923, 2.998, 4.84], [5.524, 5.601, 7.486], [5.489, 1.653, 1.621], [6.842, 3.9, 2.499], [9.658, 8.274, 7.046], [9.486, 0.95, 1.148], [0.055, 1.026, 8.608], [7.683, 3.074, 9.284], [0.921, 3.424, 7.445], [6.944, 9.022, 0.124], [4.098, 3.98, 6.072], [9.719, 8.605, 9.537], [6.823, 3.321, 6.655], [2.593, 7.663, 0.297], [2.09, 6.083, 3.225], [3.729, 4.357, 1.074], [1.878, 8.216, 7.892], [8.882, 6.155, 3.586], [8.04, 0.402, 5.745], [3.626, 7.453, 5.027], [5.017, 3.288, 8.576], [2.579, 2.893, 4.148], [7.92, 6.135, 6.094], [5.811, 6.213, 4.109], [5.734, 8.996, 4.211], [4.736, 7.727, 2.014], [5.352, 6.922, 9.759], [6.537, 1.108, 8.138], [5.373, 2.698, 4.124], [4.093, 9.641, 7.636]], "Si": [[9.498, 7.364, 8.481], [3.063, 0.666, 7.162], [1.281, 5.065, 7.528], [6.883, 7.393, 10.006], [0.497, 2.285, 1.325], [5.269, 7.557, 4.88], [3.378, 8.478, 1.516], [6.581, 2.756, 8.12], [3.948, 2.743, 5.026], [1.095, 8.65, 6.538], [1.059, 2.321, 8.619], [8.803, 6.937, 2.107], [8.652, 1.413, 4.616], [6.354, 2.383, 2.781], [8.968, 0.151, 2.575], [2.271, 7.523, 3.991], [6.82, 6.62, 7.169], [4.308, 4.472, 7.614]], "Y": [[8.869, 4.729, 10.115], [1.98, 0.556, 3.981], [1.541, 9.628, 9.734], [6.001, 9.579, 2.073], [5.883, 0.073, 6.235], [1.909, 5.53, 0.494], [8.847, 7.961, 4.891], [3.702, 2.221, 0.413], [0.822, 4.476, 4.108], [3.984, 7.478, 8.137], [7.27, 4.474, 4.826], [5.376, 5.623, 1.88], [8.289, 0.392, 9.291]]}}, "structure_relaxed_by_dft": {"cubic_cell_side_angstrom": 10.147, "positions_angstrom": {"N": [[7.77, 6.986, 8.561], [8.566, 8.705, 2.503], [3.916, 1.211, 5.825], [2.913, 5.205, 8.233], [7.462, 6.459, 1.133], [0.764, 3.242, 10.056], [2.561, 1.512, 8.588], [0.198, 5.891, 8.629], [2.432, 8.78, 2.786], [7.55, 1.189, 3.19], [5.844, 7.84, 6.5], [9.948, 0.633, 3.892], [1.012, 8.146, 4.924]], "O": [[1.141, 5.522, 6.001], [3.766, 9.884, 0.689], [1.656, 0.055, 6.433], [10.048, 6.315, 1.256], [1.863, 1.448, 1.645], [0.058, 3.472, 2.353], [8.936, 3.016, 4.879], [5.533, 5.555, 7.502], [5.498, 1.607, 1.64], [6.816, 3.887, 2.517], [9.667, 8.264, 7.002], [9.478, 1.025, 1.176], [0.056, 1.051, 8.608], [7.675, 3.1, 9.271], [0.896, 3.445, 7.418], [6.929, 9.035, 0.096], [4.072, 3.945, 6.088], [9.724, 8.619, 9.501], [6.801, 3.286, 6.641], [2.662, 7.624, 0.247], [2.057, 6.052, 3.202], [3.732, 4.337, 1.097], [1.869, 8.133, 7.851], [8.841, 6.254, 3.576], [8.013, 0.421, 5.762], [3.599, 7.49, 4.955], [5.021, 3.256, 8.585], [2.585, 2.832, 4.186], [7.887, 6.147, 6.082], [5.764, 6.177, 4.124], [5.782, 8.956, 4.231], [4.757, 7.765, 1.997], [5.363, 6.898, 9.76], [6.554, 1.094, 8.161], [5.362, 2.674, 4.133], [4.043, 9.616, 7.716]], "Si": [[9.499, 7.376, 8.446], [3.071, 0.661, 7.187], [1.293, 5.079, 7.528], [6.876, 7.407, 9.993], [0.529, 2.337, 1.341], [5.237, 7.533, 4.875], [3.403, 8.491, 1.459], [6.582, 2.738, 8.114], [3.958, 2.698, 5.055], [1.108, 8.619, 6.511], [1.047, 2.356, 8.606], [8.8, 6.984, 2.084], [8.645, 1.437, 4.657], [6.34, 2.369, 2.794], [8.975, 0.209, 2.587], [2.247, 7.512, 3.928], [6.793, 6.607, 7.175], [4.311, 4.434, 7.625]], "Y": [[8.897, 4.756, 10.088], [1.965, 0.472, 3.996], [1.591, 9.602, 9.63], [6.083, 9.538, 2.116], [5.876, 0.028, 6.276], [1.909, 5.509, 0.565], [8.829, 8.019, 4.864], [3.706, 2.2, 0.424], [0.889, 4.392, 4.196], [3.974, 7.424, 8.154], [7.258, 4.483, 4.84], [5.392, 5.62, 1.88], [8.306, 0.433, 9.33]]}}, "run_times": ["a learned potential's quench at 7 K/ps in LAMMPS, 4 melts to a run, 4 runs (402 atoms): 5,299 to 5,723 s each on 4 vCPUs (AMD EPYC).", "a learned potential's quench of 6 small cells in LAMMPS (80 atoms): 223 s on 4 vCPUs (AMD EPYC).", "r²SCAN relaxation, 6 runs (77 to 80 atoms): 26 to 61 s each on 16 vCPUs (AMD EPYC, Intel Xeon).", "r²SCAN single point, 6 runs (77 to 80 atoms): 7 to 11 s each on 16 vCPUs (AMD EPYC).", "HSE06 single point, 6 runs (77 to 80 atoms): 17 to 24 s each on 16 vCPUs (AMD EPYC, Intel Xeon)."]}